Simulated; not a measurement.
{"material": "Ibam Ba₂ZnAs₂(010) on P-4m2 AlInP₂(100) [zincblende (110)]", "family": "junctions of semiconductors and insulators", "design": {"substrate": "AlInP2", "film": "Ba2ZnAs2", "fit": 1}, "method": "One abrupt interface between two stoichiometric slabs in vacuum, at 0 K, with the film strained to the substrate. Indices are on the axes of each space group's standard setting. Each crystal was relaxed beforehand in r²SCAN+rVV10 in VASP. The learned potential PET-MAD ranked its faces and endings, and with D3 chose the arrangement, and but for magnetic metals and some other magnets set the film's thinning and inner displacements and each slab's far face, which DFT holds as they are. r²SCAN+rVV10 in our DFT code (PAW, 480 eV, dipole correction) relaxed up to 6 Å on each side of the interface, and the same atoms of each slab alone, for up to three pairs of endings. The values are those of the pair with the highest work of separation less the cost of its two cuts, which is the potential's less what the bare slabs gain in DFT. Band edges are those of the unstrained bulk crystals in HSE06, plus any spin–orbit shift from r²SCAN in VASP, lined up by the atoms' potentials in each slab's middle, and followed to the interface along any field there.", "check_against_measurements": {"summary": "The valence offsets were compared with published measurements on 103 pairs, whatever face was measured, and the conduction offsets on 40, many of them derived from measured gaps. They were 0.91 and 0.93 eV off (root mean square). Half of the valence offsets were within 0.38 eV, but 19 missed by over 1 eV, and the worst by 3.9 eV. Sorted afterwards, those with a face that is said to be made neutral by a partly filled plane, or with a warning of a field, did no better than predicting no change, and those with a gap of over 6 eV were about 1.2 eV off. The work and the dipole are unchecked. About a fifth of the library was added after this comparison: most of its magnets, ordered alloys and semimetals, every crystal of over 24 atoms, and those with Pr, Nd or a noble gas.", "properties": {"valence offset": {"bar": "missed, with a mean error in a change of 0.92 eV, against a bar of 0.35 and 1.76 for predicting no change", "least_change_taken_as_resolved": "0.95 eV"}, "conduction offset": {"bar": "missed, with a mean error in a change of 0.70 eV, against a bar of 0.35 and 1.42 for predicting no change", "least_change_taken_as_resolved": "0.95 eV"}}}, "known_limit": "Our DFT code often warns that a k-mesh, which is shifted off Γ, lacks the crystal's symmetry. For 107 bulk crystals with that warning, the HSE06 gaps were within 0.1 eV of VASP's. Its effect on the slabs is untested.", "warnings": ["Under this face, AlInP₂'s ordered cell has planes with unlike shares of In and Al, where a random alloy's are alike. So its bare levels and the values belong to this ordering and ending, and needn't be the alloy's.", "AlInP₂ is a small ordered cell, which stands for a crystal whose mixed atoms are usually disordered. Its gap and band edges may differ from a random one's by a few tenths of an eV.", "Nothing tests how far the two crystals would react in time, or whether this interface could be grown. Other faces, endings or oxygen contents can give very different values."], "substrate": {"formula": "AlInP2", "space_group": "P-4m2", "lattice_lengths_A": [4.0, 4.0, 5.688], "face": "(100)", "cells_in_the_ending": 1, "outer_planes_before_relaxing": "InP, AlP at 2.0 Å", "on_the_relaxed_bare_face": "each element's outermost atom lies at a depth of 0.0 Å for P, 0.6 Å for In and 2.1 Å for Al", "hse06_gap_eV": 2.19, "r2scan_rvv10_gap_without_spin_orbit_coupling_eV": 1.84, "spin_orbit_coupling_included": true, "bare_ionisation_energy_eV": 5.78, "bare_electron_affinity_eV": 3.59}, "film": {"formula": "Ba2ZnAs2", "space_group": "Ibam", "lattice_lengths_A": [6.881, 13.437, 6.543], "face": "(010)", "cells_in_the_ending": 1, "outer_planes_before_relaxing": "Ba₂, As₂ at 0.4 Å, Zn₂ at 1.9 Å", "on_the_relaxed_bare_face": "each element's outermost atom lies at a depth of 0.0 Å for Ba, 0.4 Å for As and 1.8 Å for Zn", "note": "The lattice lengths are the unstrained crystal's, and the bare levels the strained film's.", "hse06_gap_eV": 1.12, "r2scan_rvv10_gap_without_spin_orbit_coupling_eV": 0.87, "spin_orbit_coupling_included": true, "bare_ionisation_energy_eV": 2.98, "bare_electron_affinity_eV": 1.86}, "fit": "3 cells of Ba₂ZnAs₂(010) on 6 of AlInP₂(100), with [100] along [011], in 136.5 Å² and 240 atoms; the film is strained by +1.1% and −0.1% in the plane and −0.2% along its normal", "values": {"valence_offset_eV": 0.64, "conduction_offset_eV": -0.43, "work_of_separation_J_per_m2": 0.66, "shortest_distance_across_A": 2.86, "interface_dipole_eV": -2.16, "alignment": "straddling (type I), with the lower conduction edge in Ba₂ZnAs₂ and the higher valence edge in Ba₂ZnAs₂"}, "standard_errors": {}, "definitions": {"valence_offset_eV": "The film's valence edge less the substrate's.", "conduction_offset_eV": "The film's conduction edge less the substrate's.", "work_of_separation_J_per_m2": "The energy to part the interface into two relaxed slabs, with the film still strained.", "shortest_distance_across_A": "The shortest distance between an atom of the substrate and one of the film.", "interface_dipole_eV": "How far joining raises the film's levels against the substrate's, from where a common vacuum level puts them."}, "search": ["the learned potential PET-MAD, with D3's dispersion, relaxed 32 placings of 2 pairs of endings, and has a work of separation of 0.67 J/m² for this one", "AlInP₂ ends, before relaxing and in one cell of its face, in InP, AlP at 2.0 Å", "Ba₂ZnAs₂ ends, before relaxing and in one cell of its face, in Ba₂, As₂ at 0.4 Å, Zn₂ at 1.9 Å", "AlInP₂'s indices are on its ordered cell's axes, and its (100) is the (110) face of its parent zincblende"], "other_endings": ["in the same DFT with AlInP₂ ending in AlP, InP at 2.0 Å, which ranks 0.07 J/m² behind: valence offset +1.15 eV, conduction offset +0.08 eV, dipole −1.81 eV and work of separation 0.59 J/m², with a bare ionisation energy of 5.94 eV for AlInP₂ and As–Al nearest across (its joined cell's furthest atom, of Al, moved 0.76 Å; less sure, for the start of a reaction or of mixing)"], "bonding": "shortest distance across 2.86 Å (As–In, the film's atom first); contacts within 1.17 times their covalent radii and 0.7 Å of both atoms' shortest: As–In 2.9 per nm² at 2.86–2.91 Å, Ba–P 5.9 per nm² at 3.02–3.70 Å, Ba–In 1.5 per nm² at 3.50–3.61 Å", "structure": {"cell_A": [[4.0, 5.688, 0.0], [-15.998, 11.376, 0.0], [0.0, 0.0, 60.48]], "symbols": "Al P In P Al P In P Al P In P Al P In P Al P In P Al P In P Al P In P Al P In P Al P In P Al P In P Al P In P Al P In P Al P In P Al P In P Al P In P Al P In P Al P In P Al P In P Al P In P Al P In P Al P In P Al P In P Al P In P Al P In P Al P In P Al P In P Al P In P Al P In P Al P In P Al P In P Ba Ba As As Zn Zn As As Ba Ba Ba Ba As As Zn Zn As As Ba Ba Ba Ba As As Zn Zn As As Ba Ba Ba Ba As As Zn Zn As As Ba Ba Ba Ba As As Zn Zn As As Ba Ba Ba Ba As As Zn Zn As As Ba Ba Ba Ba As As Zn Zn As As Ba Ba Ba Ba As As Zn Zn As As Ba Ba Ba Ba As As Zn Zn As As Ba Ba Ba Ba As As Zn Zn As As Ba Ba Ba Ba As As Zn Zn As As Ba Ba Ba Ba As As Zn Zn As As Ba Ba", "substrate_atoms": 120, "positions_from_the_learned_potential_A": [[-10.0, 13.85, 8.59], [-12.0, 12.82, 7.92], [-12.0, 11.4, 10.04], [-10.0, 15.54, 10.21], [-10.0, 14.2, 12.19], [-12.0, 12.9, 12.13], [-12.0, 11.38, 14.16], [-10.0, 15.51, 14.16], [-10.0, 14.22, 16.16], [-12.0, 12.93, 16.16], [-12.0, 11.38, 18.16], [-10.0, 15.51, 18.16], [-10.0, 14.22, 20.16], [-12.0, 12.93, 20.16], [-12.03, 11.38, 22.23], [-10.03, 15.48, 22.14], [-10.07, 14.15, 24.11], [-12.04, 12.79, 24.38], [-12.03, 10.94, 26.37], [-10.07, 15.26, 26.12], [-6.0, 8.16, 8.59], [-8.0, 7.14, 7.92], [-8.0, 5.71, 10.04], [-6.0, 9.85, 10.21], [-6.0, 8.52, 12.19], [-8.0, 7.21, 12.13], [-4.0, 11.38, 14.16], [-6.0, 9.83, 14.16], [-6.0, 8.53, 16.16], [-8.0, 7.24, 16.16], [-4.0, 11.38, 18.16], [-6.0, 9.83, 18.16], [-6.0, 8.53, 20.16], [-8.0, 7.24, 20.16], [-8.0, 5.77, 22.23], [-5.99, 9.89, 22.11], [-6.03, 8.7, 24.14], [-7.95, 7.31, 24.27], [-7.8, 5.72, 26.28], [-5.9, 9.9, 26.15], [-10.0, 8.16, 8.59], [-8.0, 12.82, 7.92], [-8.0, 11.4, 10.04], [-10.0, 9.85, 10.21], [-10.0, 8.52, 12.19], [-8.0, 12.9, 12.13], [-8.0, 11.38, 14.16], [-10.0, 9.83, 14.16], [-10.0, 8.53, 16.16], [-8.0, 12.93, 16.16], [-8.0, 11.38, 18.16], [-10.0, 9.83, 18.16], [-10.0, 8.53, 20.16], [-8.0, 12.93, 20.16], [-7.98, 11.45, 22.22], [-9.97, 9.89, 22.1], [-9.92, 8.69, 24.13], [-7.92, 13.07, 24.21], [-7.74, 11.58, 26.25], [-9.77, 9.97, 26.07], [-2.0, 8.16, 8.59], [-4.0, 7.14, 7.92], [-4.0, 5.71, 10.04], [-2.0, 9.85, 10.21], [-2.0, 8.52, 12.19], [-4.0, 7.21, 12.13], [-4.0, 5.69, 14.16], [-2.0, 9.83, 14.16], [-2.0, 8.53, 16.16], [-4.0, 7.24, 16.16], [-4.0, 5.69, 18.16], [-2.0, 9.83, 18.16], [-2.0, 8.53, 20.16], [-4.0, 7.24, 20.16], [-3.98, 5.67, 22.08], [-2.02, 9.87, 22.11], [-2.03, 8.57, 24.09], [-4.05, 7.36, 24.03], [-4.09, 5.31, 25.34], [-1.96, 9.66, 26.15], [-14.0, 13.85, 8.59], [-0.0, 1.45, 7.92], [0.0, 0.02, 10.04], [2.0, 4.16, 10.21], [-14.0, 14.2, 12.19], [0.0, 1.53, 12.13], [0.0, 0.0, 14.16], [2.0, 4.14, 14.16], [2.0, 2.84, 16.16], [0.0, 1.55, 16.16], [0.0, 0.0, 18.16], [2.0, 4.14, 18.16], [2.0, 2.84, 20.16], [0.0, 1.55, 20.16], [3.97, 5.66, 22.21], [2.0, 4.03, 22.21], [-14.06, 14.04, 24.21], [-0.06, 1.34, 24.38], [-12.14, 16.59, 26.38], [1.73, 3.92, 26.21], [-2.0, 2.47, 8.59], [-0.0, 7.14, 7.92], [0.0, 5.71, 10.04], [-2.0, 4.16, 10.21], [-2.0, 2.83, 12.19], [0.0, 7.21, 12.13], [0.0, 5.69, 14.16], [-2.0, 4.14, 14.16], [-2.0, 2.84, 16.16], [0.0, 7.24, 16.16], [0.0, 5.69, 18.16], [-2.0, 4.14, 18.16], [-2.0, 2.84, 20.16], [0.0, 7.24, 20.16], [0.04, 5.61, 22.04], [-1.98, 4.09, 22.17], [-1.95, 2.74, 24.15], [-0.03, 7.29, 23.99], [-0.12, 5.31, 25.39], [-2.1, 4.06, 26.11], [-12.48, 15.64, 52.56], [-1.43, 2.91, 52.56], [0.51, 5.67, 52.12], [-3.76, 5.29, 52.11], [1.04, 3.59, 50.65], [-1.62, 5.48, 50.67], [-1.11, 3.39, 49.28], [-12.81, 15.16, 49.28], [-4.2, 4.68, 48.84], [0.94, 6.28, 48.84], [-1.07, 3.42, 45.89], [-12.84, 15.12, 45.89], [-4.16, 4.72, 45.48], [0.91, 6.23, 45.48], [-3.62, 2.63, 44.03], [-0.96, 0.74, 44.03], [-12.42, 15.71, 42.59], [-1.49, 2.83, 42.59], [0.49, 5.64, 42.17], [-3.74, 5.32, 42.17], [-12.4, 15.74, 39.19], [-1.51, 2.79, 39.19], [0.51, 5.67, 38.77], [-3.75, 5.28, 38.77], [1.05, 3.58, 37.33], [-1.62, 5.48, 37.33], [-1.09, 3.39, 35.89], [-12.82, 15.15, 35.88], [-4.17, 4.69, 35.47], [0.93, 6.26, 35.47], [-0.92, 3.48, 32.62], [-12.69, 15.14, 32.54], [-4.32, 4.65, 32.16], [1.07, 6.11, 32.25], [0.45, 8.17, 31.01], [-0.8, 0.82, 30.83], [-12.26, 15.99, 29.22], [-1.43, 2.79, 29.53], [0.62, 5.68, 28.93], [-3.77, 4.73, 28.78], [-1.81, 8.06, 52.56], [-6.77, 6.7, 52.56], [-4.82, 9.46, 52.12], [-9.1, 9.09, 52.11], [-4.29, 7.38, 50.65], [-6.96, 9.27, 50.67], [-6.44, 7.18, 49.28], [-2.14, 7.58, 49.28], [-9.53, 8.48, 48.84], [-4.39, 10.07, 48.84], [-6.4, 7.21, 45.89], [-2.17, 7.53, 45.89], [-9.49, 8.52, 45.48], [-4.42, 10.02, 45.48], [-8.95, 6.42, 44.03], [-6.29, 4.53, 44.03], [-1.75, 8.13, 42.59], [-6.83, 6.62, 42.59], [-4.84, 9.43, 42.17], [-9.07, 9.11, 42.17], [-1.73, 8.16, 39.19], [-6.84, 6.59, 39.19], [-4.82, 9.46, 38.77], [-9.08, 9.07, 38.77], [-4.29, 7.37, 37.33], [-6.95, 9.27, 37.33], [-6.42, 7.18, 35.89], [-2.16, 7.57, 35.88], [-9.51, 8.48, 35.47], [-4.4, 10.06, 35.47], [-6.56, 7.11, 32.41], [-2.32, 7.37, 32.62], [-9.48, 8.46, 31.95], [-4.62, 9.88, 31.87], [-5.03, 11.81, 30.25], [-2.35, 9.97, 30.69], [-1.63, 7.81, 29.55], [-6.92, 6.29, 28.94], [-4.44, 8.77, 28.61], [-8.73, 9.06, 28.78], [-7.15, 11.85, 52.56], [-12.1, 10.49, 52.56], [-10.15, 13.25, 52.12], [-14.43, 12.88, 52.11], [-9.62, 11.17, 50.65], [-12.29, 13.07, 50.67], [-11.77, 10.97, 49.28], [-7.47, 11.37, 49.28], [-14.86, 12.27, 48.84], [-9.72, 13.87, 48.84], [-11.73, 11.0, 45.89], [-7.51, 11.33, 45.89], [-14.82, 12.31, 45.48], [-9.75, 13.81, 45.48], [-14.28, 10.22, 44.03], [-11.62, 8.32, 44.03], [-7.08, 11.92, 42.59], [-12.16, 10.41, 42.59], [-10.17, 13.22, 42.17], [-14.4, 12.9, 42.17], [-7.07, 11.95, 39.19], [-12.17, 10.38, 39.19], [-10.16, 13.26, 38.77], [-14.42, 12.87, 38.77], [-9.62, 11.16, 37.33], [-12.29, 13.06, 37.33], [-11.75, 10.97, 35.89], [-7.49, 11.36, 35.88], [-14.84, 12.27, 35.47], [-9.74, 13.85, 35.47], [-11.62, 11.08, 32.52], [-7.49, 11.45, 32.41], [-14.63, 12.44, 32.15], [-9.64, 14.01, 32.0], [-14.16, 10.45, 30.61], [-11.55, 8.51, 30.47], [-7.21, 12.14, 29.01], [-12.02, 10.79, 29.25], [-10.14, 13.43, 28.69], [-14.41, 13.14, 28.78]], "relaxed_positions_A": [[-10.0, 13.85, 8.59], [-12.0, 12.82, 7.92], [-12.0, 11.4, 10.04], [-10.0, 15.54, 10.21], [-10.0, 14.2, 12.19], [-12.0, 12.9, 12.13], [-12.0, 11.38, 14.16], [-10.0, 15.51, 14.16], [-10.0, 14.22, 16.16], [-12.0, 12.93, 16.16], [-12.0, 11.38, 18.16], [-10.0, 15.51, 18.16], [-10.0, 14.22, 20.16], [-12.0, 12.93, 20.16], [-12.03, 11.38, 22.24], [-10.02, 15.49, 22.14], [-10.06, 14.15, 24.11], [-12.04, 12.79, 24.38], [-12.04, 10.94, 26.39], [-10.07, 15.24, 26.12], [-6.0, 8.16, 8.59], [-8.0, 7.14, 7.92], [-8.0, 5.71, 10.04], [-6.0, 9.85, 10.21], [-6.0, 8.52, 12.19], [-8.0, 7.21, 12.13], [-4.0, 11.38, 14.16], [-6.0, 9.83, 14.16], [-6.0, 8.53, 16.16], [-8.0, 7.24, 16.16], [-4.0, 11.38, 18.16], [-6.0, 9.83, 18.16], [-6.0, 8.53, 20.16], [-8.0, 7.24, 20.16], [-8.0, 5.77, 22.24], [-5.99, 9.89, 22.11], [-6.03, 8.7, 24.15], [-7.96, 7.31, 24.27], [-7.8, 5.73, 26.29], [-5.9, 9.89, 26.16], [-10.0, 8.16, 8.59], [-8.0, 12.82, 7.92], [-8.0, 11.4, 10.04], [-10.0, 9.85, 10.21], [-10.0, 8.52, 12.19], [-8.0, 12.9, 12.13], [-8.0, 11.38, 14.16], [-10.0, 9.83, 14.16], [-10.0, 8.53, 16.16], [-8.0, 12.93, 16.16], [-8.0, 11.38, 18.16], [-10.0, 9.83, 18.16], [-10.0, 8.53, 20.16], [-8.0, 12.93, 20.16], [-7.98, 11.45, 22.23], [-9.97, 9.89, 22.1], [-9.92, 8.69, 24.13], [-7.92, 13.06, 24.21], [-7.74, 11.58, 26.26], [-9.78, 9.98, 26.05], [-2.0, 8.16, 8.59], [-4.0, 7.14, 7.92], [-4.0, 5.71, 10.04], [-2.0, 9.85, 10.21], [-2.0, 8.52, 12.19], [-4.0, 7.21, 12.13], [-4.0, 5.69, 14.16], [-2.0, 9.83, 14.16], [-2.0, 8.53, 16.16], [-4.0, 7.24, 16.16], [-4.0, 5.69, 18.16], [-2.0, 9.83, 18.16], [-2.0, 8.53, 20.16], [-4.0, 7.24, 20.16], [-3.98, 5.67, 22.09], [-2.02, 9.87, 22.11], [-2.01, 8.59, 24.11], [-4.04, 7.38, 24.03], [-4.07, 5.34, 25.34], [-1.95, 9.67, 26.17], [-14.0, 13.85, 8.59], [-0.0, 1.45, 7.92], [0.0, 0.02, 10.04], [2.0, 4.16, 10.21], [-14.0, 14.2, 12.19], [0.0, 1.53, 12.13], [0.0, 0.0, 14.16], [2.0, 4.14, 14.16], [2.0, 2.84, 16.16], [0.0, 1.55, 16.16], [0.0, 0.0, 18.16], [2.0, 4.14, 18.16], [2.0, 2.84, 20.16], [0.0, 1.55, 20.16], [3.97, 5.66, 22.22], [1.99, 4.04, 22.21], [-14.05, 14.06, 24.21], [-0.04, 1.35, 24.38], [-12.14, 16.59, 26.38], [1.74, 3.91, 26.23], [-2.0, 2.47, 8.59], [-0.0, 7.14, 7.92], [0.0, 5.71, 10.04], [-2.0, 4.16, 10.21], [-2.0, 2.83, 12.19], [0.0, 7.21, 12.13], [0.0, 5.69, 14.16], [-2.0, 4.14, 14.16], [-2.0, 2.84, 16.16], [0.0, 7.24, 16.16], [0.0, 5.69, 18.16], [-2.0, 4.14, 18.16], [-2.0, 2.84, 20.16], [0.0, 7.24, 20.16], [0.03, 5.62, 22.06], [-1.99, 4.1, 22.16], [-1.94, 2.75, 24.16], [-0.01, 7.29, 24.01], [-0.11, 5.32, 25.43], [-2.1, 4.05, 26.12], [-12.46, 15.66, 52.59], [-1.41, 2.93, 52.59], [0.53, 5.7, 52.15], [-3.74, 5.32, 52.15], [1.06, 3.61, 50.69], [-1.6, 5.51, 50.7], [-1.09, 3.41, 49.32], [-12.79, 15.19, 49.31], [-4.18, 4.71, 48.87], [0.96, 6.31, 48.87], [-1.05, 3.45, 45.93], [-12.82, 15.14, 45.92], [-4.14, 4.75, 45.51], [0.93, 6.25, 45.51], [-3.6, 2.66, 44.06], [-0.94, 0.76, 44.06], [-12.4, 15.74, 42.62], [-1.47, 2.85, 42.62], [0.51, 5.66, 42.2], [-3.72, 5.34, 42.2], [-12.38, 15.77, 39.22], [-1.49, 2.82, 39.22], [0.53, 5.7, 38.8], [-3.73, 5.31, 38.81], [1.07, 3.6, 37.36], [-1.6, 5.5, 37.36], [-1.07, 3.41, 35.92], [-12.8, 15.18, 35.92], [-4.15, 4.71, 35.5], [0.95, 6.29, 35.5], [-0.94, 3.47, 32.61], [-12.69, 15.16, 32.54], [-4.29, 4.66, 32.18], [1.04, 6.14, 32.26], [0.43, 8.2, 30.99], [-0.82, 0.82, 30.83], [-12.27, 15.99, 29.21], [-1.44, 2.8, 29.51], [0.61, 5.7, 28.94], [-3.78, 4.76, 28.78], [-1.79, 8.08, 52.59], [-6.75, 6.73, 52.59], [-4.8, 9.49, 52.15], [-9.08, 9.11, 52.15], [-4.27, 7.4, 50.69], [-6.94, 9.3, 50.7], [-6.42, 7.2, 49.32], [-2.12, 7.6, 49.31], [-9.51, 8.5, 48.87], [-4.37, 10.1, 48.87], [-6.38, 7.24, 45.93], [-2.15, 7.56, 45.92], [-9.47, 8.54, 45.51], [-4.4, 10.05, 45.51], [-8.93, 6.45, 44.06], [-6.27, 4.56, 44.06], [-1.73, 8.15, 42.62], [-6.81, 6.65, 42.62], [-4.82, 9.45, 42.2], [-9.05, 9.13, 42.2], [-1.71, 8.19, 39.22], [-6.82, 6.61, 39.22], [-4.8, 9.49, 38.8], [-9.06, 9.1, 38.81], [-4.27, 7.4, 37.36], [-6.93, 9.3, 37.36], [-6.4, 7.2, 35.92], [-2.14, 7.59, 35.92], [-9.49, 8.51, 35.5], [-4.38, 10.08, 35.5], [-6.54, 7.09, 32.43], [-2.28, 7.39, 32.61], [-9.46, 8.44, 31.97], [-4.58, 9.9, 31.94], [-5.01, 11.86, 30.33], [-2.34, 9.98, 30.7], [-1.66, 7.82, 29.53], [-6.92, 6.3, 28.95], [-4.53, 8.84, 28.69], [-8.8, 9.06, 28.76], [-7.13, 11.87, 52.59], [-12.08, 10.52, 52.59], [-10.13, 13.28, 52.15], [-14.41, 12.9, 52.15], [-9.6, 11.2, 50.69], [-12.27, 13.09, 50.7], [-11.75, 10.99, 49.32], [-7.45, 11.39, 49.31], [-14.84, 12.29, 48.87], [-9.7, 13.89, 48.87], [-11.71, 11.03, 45.93], [-7.49, 11.35, 45.92], [-14.8, 12.33, 45.51], [-9.73, 13.84, 45.51], [-14.26, 10.24, 44.06], [-11.6, 8.35, 44.06], [-7.06, 11.94, 42.62], [-12.14, 10.44, 42.62], [-10.15, 13.25, 42.2], [-14.38, 12.93, 42.2], [-7.05, 11.98, 39.22], [-12.15, 10.4, 39.22], [-10.14, 13.28, 38.8], [-14.4, 12.89, 38.81], [-9.6, 11.19, 37.36], [-12.27, 13.09, 37.36], [-11.73, 11.0, 35.92], [-7.47, 11.39, 35.92], [-14.82, 12.3, 35.5], [-9.72, 13.87, 35.5], [-11.63, 11.07, 32.51], [-7.5, 11.42, 32.4], [-14.64, 12.44, 32.17], [-9.65, 14.0, 32.01], [-14.16, 10.45, 30.61], [-11.55, 8.47, 30.51], [-7.2, 12.1, 29.03], [-12.01, 10.79, 29.26], [-10.13, 13.43, 28.7], [-14.42, 13.15, 28.8]], "largest_force_eV_per_A": 0.042}, "run_times": ["structure search with the learned potential PET-MAD and D3 (240 atoms): 490 s on 16 vCPUs (AMD EPYC).", "r²SCAN+rVV10 potentials and edges of a bulk crystal in our DFT code, 2 runs (4 to 10 atoms): 5 to 11 s each on 16 vCPUs (AMD EPYC).", "HSE06 band edges of a bulk crystal in our DFT code, 2 runs (4 to 10 atoms): 7 to 13 s each on 16 vCPUs (AMD EPYC).", "r²SCAN+rVV10 relaxation of a slab in our DFT code, 5 runs (120 to 240 atoms): 61 to 1,636 s each on 16 vCPUs (AMD EPYC, Intel Xeon).", "r²SCAN+rVV10 single point of a slab in our DFT code, 2 runs (240 atoms): 447 to 521 s each on 60 vCPUs (Intel Xeon).", "r²SCAN+rVV10 single point of a slab in our DFT code, 3 runs (120 atoms): 71 to 455 s each on 16 vCPUs (AMD EPYC, Intel Xeon)."]}